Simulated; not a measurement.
{"formula": "Y10RuZn3", "space_group": "P6_3/mmc", "property": "Bader charges", "method": {"name": "r²SCAN, with Bader's analysis of the density", "program": "our DFT code", "known_error": "In our tests on over 100 crystals, our DFT code's and VASP's mean charges of an element differed by 0.01 e in the median, and by about 0.3 e at most, in perchlorates, where our DFT code's match a calculation with all the electrons."}, "notes": ["A Bader charge is not an oxidation state: in a salt it's usually smaller, and in an alloy it also counts how the atoms share the space.", "Our own script averages the atoms' charges, and gives any maximum of the density on a bond between two like atoms of a non-metal or metalloid to those atoms.", "Electrons between the atoms, as in an electride, count as an atom's unless the density has a maximum there."], "caution": "Some of these results are doubtful; see the notes after them.", "values": {"mean_charges_e": {"Y": null, "Ru": -3.03, "Zn": -1.9}, "mean_basin_volumes_Å3": {"Y": 22.7, "Ru": 36.0, "Zn": 33.8}, "electrons_outside_the_atoms_per_formula_unit": null}, "structure": {"cell": {"a": 9.533, "c": 9.546}, "sites": [["Y", "2a", 0, 0, 0], ["Y", "6h", 0.542, 0.084, 0.25], ["Y", "12k", 0.2077, 0.4154, 0.0608], ["Ru", "2c", "1/3", "2/3", 0.25], ["Zn", "6h", 0.8845, 0.769, 0.25]], "relaxed_in": "r²SCAN", "starting_structure": "a guess, made by putting other elements into another crystal's structure, and relaxing or resizing it with learned potentials"}, "ground_state": {"method": "r²SCAN", "program": "our DFT code", "energy_above_hull_meV_per_atom": 14, "magnetic_order": "ferromagnetic", "kind_of_order_is_decided_in_this_method": false}, "notes_on_the_results": {"notes": ["The density has maxima away from the nuclei, whose 1.13 electrons per formula unit belong to no atom.", "Some are so faint that a small change of the density could remove them. Y has +0.99 e with them and about +0.87 without, so its charge is not settled.", "The basins leave out 3% of the cell, where the density is under 0.001 electrons per bohr³ or belongs to no atom.", "The remaining notes are on the crystal's structure and ground state.", "The magnetic order is undecided, since the lowest states are too close to rank with confidence. DFT often gives a metal weak moments that the real one lacks, so this one's may not be real."]}, "run_times": {"this_property": ["Our DFT code, r²SCAN single point with Bader charges (28 atoms, 162 k-points, spin-polarised): 1.9 min on 16 vCPUs (AMD EPYC)."]}}